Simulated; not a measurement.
{"series": "Clusters of 2 atoms on bare hexagonal La₂O₃(0001)", "what_changes": "the metal", "about": "These values are gathered from the members' own records, and the series may have further members that aren't given here. A pair of members is compared in the methods that have both. The methods disagree on it if two put it in opposite orders, each by more than any stated margin, and it's otherwise too close to tell if one is within that margin. Signs are counted likewise. A percentage is null where the mean size is within the margin. Agreement between methods doesn't show that they're right.", "quantities": [{"quantity": "binding per atom, against lone adatoms, in eV", "methods_and_checks": ["Slab DFT in our DFT code, on the lowest flat and heaped clusters that a search with learned potentials and DFT found. Each semilocal method relaxed those, and any hybrid's or VASP's values are single points. A positive binding is a gain. One that breaks or much stretches a bond of the slab counts as reacted, and is used only where no other was found, or where most clusters react. A cluster is heaped if an atom sits on top of others, or stands over 1.2 Å above one and clearly further from the slab, so an upright one counts. Any other is called flat, and can be tilted, puckered or even three-dimensional. Either may be a saddle. This method missed our own marks against measurements. In r²SCAN+rVV10, dimers' binding on metals had a median error of 47% (0.09 eV; always guessing the measured median gives 34%), too strong in 6 of 14, with the right sign in 10 of 11 changes over 0.1 eV. Lone atoms' binding, nearly all on metals, had a median error of 26% (0.53 eV; always guessing the measured median gives 15%), too strong in 21 of 26, with the right sign in 48 of 62 changes over 0.1 eV. Whether the flat cluster of six is the lower gave the observed wetting in 50 of 59 pairs, and wrongly said 'wets' in 9 and 'does not wet' in 0, while guessing that metals alone are wetted gets 50. No nitride, silica or passivated face was among these. The search can miss a form's lowest cluster, and the slab, its mesh or a sheet's cell can be too small. A search of twice the effort from another seed, on 25 random pairs whose surface mostly stays intact, ended over 0.1 eV lower for 8 of 129 structures and as much higher for 1 (by at most 1.2 eV, or 11% of that one's binding against free atoms). It found 6 forms that the first hadn't, and missed 3. With a denser mesh (and a metal one layer thicker) or a wider sheet, the binding per atom of 12 clusters of four against free atoms moved by at most 0.09 eV (2%). Heaped less flat moved by at most 0.11 eV (10% of its mean size), but for one case whose new search missed the lowest heap, by 2.0 eV."], "members": [{"member": "Co", "r²SCAN+rVV10": 0.67, "PBEsol": 1.33, "rev-vdW-DF2": 1.11, "HSE06+D3(BJ)": 0.46}, {"member": "Cu", "r²SCAN+rVV10": 0.84, "PBEsol": 0.98, "rev-vdW-DF2": 0.86, "HSE06+D3(BJ)": 0.77}, {"member": "Ir", "note": "The surface reacts, and a lower structure may well have been missed.", "r²SCAN+rVV10": 1.07, "PBEsol": 1.15, "rev-vdW-DF2": 1.15, "HSE06+D3(BJ)": 0.96}, {"member": "Mo", "r²SCAN+rVV10": 1.64, "PBEsol": 2.47, "rev-vdW-DF2": 2.21, "HSE06+D3(BJ)": 1.35}, {"member": "Rh", "r²SCAN+rVV10": 0.47, "PBEsol": 0.48, "rev-vdW-DF2": 0.52, "HSE06+D3(BJ)": 0.37}, {"member": "W", "r²SCAN+rVV10": 1.55, "PBEsol": 1.5, "rev-vdW-DF2": 1.55, "HSE06+D3(BJ)": 1.44}], "agreement": {"margin": 0.04, "all methods": {"on_each_member's_sign": {"agree": 6, "disagree": 0}, "on_each_pair's_order": {"agree": 12, "disagree": 3}}, "PBEsol against r²SCAN+rVV10": {"on_each_member's_sign": {"agree": 6, "disagree": 0}, "on_each_pair's_order": {"agree": 13, "disagree": 2}, "mean_difference": 0.278, "mean_absolute_difference_as_percent_of_the_mean_size": 28.4, "mean_absolute_difference_in_changes_between_members_as_percent_of_their_mean_size": 73.5}, "rev-vdW-DF2 against r²SCAN+rVV10": {"on_each_member's_sign": {"agree": 6, "disagree": 0}, "on_each_pair's_order": {"agree": 13, "disagree": 1, "too_close_to_tell": 1}, "mean_difference": 0.193, "mean_absolute_difference_as_percent_of_the_mean_size": 18.6, "mean_absolute_difference_in_changes_between_members_as_percent_of_their_mean_size": 47.5}, "HSE06+D3(BJ) against r²SCAN+rVV10": {"on_each_member's_sign": {"agree": 6, "disagree": 0}, "on_each_pair's_order": {"agree": 14, "disagree": 1}, "mean_difference": -0.148, "mean_absolute_difference_as_percent_of_the_mean_size": 14.3, "mean_absolute_difference_in_changes_between_members_as_percent_of_their_mean_size": 16.4}}}, {"quantity": "energy per atom over the bulk metal, in eV", "methods_and_checks": ["Slab DFT in our DFT code, on the lowest flat and heaped clusters that a search with learned potentials and DFT found. Each semilocal method relaxed those, and any hybrid's or VASP's values are single points. A positive binding is a gain. One that breaks or much stretches a bond of the slab counts as reacted, and is used only where no other was found, or where most clusters react. A cluster is heaped if an atom sits on top of others, or stands over 1.2 Å above one and clearly further from the slab, so an upright one counts. Any other is called flat, and can be tilted, puckered or even three-dimensional. Either may be a saddle. This method missed our own marks against measurements. In r²SCAN+rVV10, dimers' binding on metals had a median error of 47% (0.09 eV; always guessing the measured median gives 34%), too strong in 6 of 14, with the right sign in 10 of 11 changes over 0.1 eV. Lone atoms' binding, nearly all on metals, had a median error of 26% (0.53 eV; always guessing the measured median gives 15%), too strong in 21 of 26, with the right sign in 48 of 62 changes over 0.1 eV. Whether the flat cluster of six is the lower gave the observed wetting in 50 of 59 pairs, and wrongly said 'wets' in 9 and 'does not wet' in 0, while guessing that metals alone are wetted gets 50. No nitride, silica or passivated face was among these. The search can miss a form's lowest cluster, and the slab, its mesh or a sheet's cell can be too small. A search of twice the effort from another seed, on 25 random pairs whose surface mostly stays intact, ended over 0.1 eV lower for 8 of 129 structures and as much higher for 1 (by at most 1.2 eV, or 11% of that one's binding against free atoms). It found 6 forms that the first hadn't, and missed 3. With a denser mesh (and a metal one layer thicker) or a wider sheet, the binding per atom of 12 clusters of four against free atoms moved by at most 0.09 eV (2%). Heaped less flat moved by at most 0.11 eV (10% of its mean size), but for one case whose new search missed the lowest heap, by 2.0 eV."], "members": [{"member": "Co", "r²SCAN+rVV10": 2.45, "PBEsol": 2.76, "rev-vdW-DF2": 2.56}, {"member": "Cu", "r²SCAN+rVV10": 1.89, "PBEsol": 1.85, "rev-vdW-DF2": 1.66}, {"member": "Ir", "note": "The surface reacts, and a lower structure may well have been missed.", "r²SCAN+rVV10": 3.42, "PBEsol": 3.38, "rev-vdW-DF2": 3.28}, {"member": "Mo", "r²SCAN+rVV10": 3.54, "PBEsol": 3.5, "rev-vdW-DF2": 3.38}, {"member": "Rh", "r²SCAN+rVV10": 2.91, "PBEsol": 3.09, "rev-vdW-DF2": 2.91}, {"member": "W", "r²SCAN+rVV10": 4.63, "PBEsol": 4.45, "rev-vdW-DF2": 4.3}], "agreement": {"margin": 0.04, "all methods": {"on_each_member's_sign": {"agree": 6, "disagree": 0}, "on_each_pair's_order": {"agree": 15, "disagree": 0}}, "PBEsol against r²SCAN+rVV10": {"on_each_member's_sign": {"agree": 6, "disagree": 0}, "on_each_pair's_order": {"agree": 15, "disagree": 0}, "mean_difference": 0.0317, "mean_absolute_difference_as_percent_of_the_mean_size": 4.2, "mean_absolute_difference_in_changes_between_members_as_percent_of_their_mean_size": 17.8}, "rev-vdW-DF2 against r²SCAN+rVV10": {"on_each_member's_sign": {"agree": 6, "disagree": 0}, "on_each_pair's_order": {"agree": 15, "disagree": 0}, "mean_difference": -0.125, "mean_absolute_difference_as_percent_of_the_mean_size": 5.1, "mean_absolute_difference_in_changes_between_members_as_percent_of_their_mean_size": 16.6}}}, {"quantity": "heaped less flat, for the whole cluster (positive if flat is lower), in eV", "methods_and_checks": ["Slab DFT in our DFT code, on the lowest flat and heaped clusters that a search with learned potentials and DFT found. Each semilocal method relaxed those, and any hybrid's or VASP's values are single points. A positive binding is a gain. One that breaks or much stretches a bond of the slab counts as reacted, and is used only where no other was found, or where most clusters react. A cluster is heaped if an atom sits on top of others, or stands over 1.2 Å above one and clearly further from the slab, so an upright one counts. Any other is called flat, and can be tilted, puckered or even three-dimensional. Either may be a saddle. This method missed our own marks against measurements. In r²SCAN+rVV10, dimers' binding on metals had a median error of 47% (0.09 eV; always guessing the measured median gives 34%), too strong in 6 of 14, with the right sign in 10 of 11 changes over 0.1 eV. Lone atoms' binding, nearly all on metals, had a median error of 26% (0.53 eV; always guessing the measured median gives 15%), too strong in 21 of 26, with the right sign in 48 of 62 changes over 0.1 eV. Whether the flat cluster of six is the lower gave the observed wetting in 50 of 59 pairs, and wrongly said 'wets' in 9 and 'does not wet' in 0, while guessing that metals alone are wetted gets 50. No nitride, silica or passivated face was among these. The search can miss a form's lowest cluster, and the slab, its mesh or a sheet's cell can be too small. A search of twice the effort from another seed, on 25 random pairs whose surface mostly stays intact, ended over 0.1 eV lower for 8 of 129 structures and as much higher for 1 (by at most 1.2 eV, or 11% of that one's binding against free atoms). It found 6 forms that the first hadn't, and missed 3. With a denser mesh (and a metal one layer thicker) or a wider sheet, the binding per atom of 12 clusters of four against free atoms moved by at most 0.09 eV (2%). Heaped less flat moved by at most 0.11 eV (10% of its mean size), but for one case whose new search missed the lowest heap, by 2.0 eV."], "members": [{"member": "Cu", "r²SCAN+rVV10": 0.32, "PBEsol": 0.29, "rev-vdW-DF2": 0.12, "HSE06+D3(BJ)": 0.09}, {"member": "W", "r²SCAN+rVV10": 1.93, "PBEsol": 2.14, "rev-vdW-DF2": 2.0, "HSE06+D3(BJ)": 1.86}], "agreement": {"margin": 0.05, "all methods": {"on_each_member's_sign": {"agree": 2, "disagree": 0}, "on_each_pair's_order": {"agree": 1, "disagree": 0}}, "PBEsol against r²SCAN+rVV10": {"on_each_member's_sign": {"agree": 2, "disagree": 0}, "on_each_pair's_order": {"agree": 1, "disagree": 0}, "mean_difference": 0.09, "mean_absolute_difference_as_percent_of_the_mean_size": 10.7, "mean_absolute_difference_in_changes_between_members_as_percent_of_their_mean_size": 14.9}, "rev-vdW-DF2 against r²SCAN+rVV10": {"on_each_member's_sign": {"agree": 2, "disagree": 0}, "on_each_pair's_order": {"agree": 1, "disagree": 0}, "mean_difference": -0.065, "mean_absolute_difference_as_percent_of_the_mean_size": 12.0, "mean_absolute_difference_in_changes_between_members_as_percent_of_their_mean_size": 16.8}, "HSE06+D3(BJ) against r²SCAN+rVV10": {"on_each_member's_sign": {"agree": 2, "disagree": 0}, "on_each_pair's_order": {"agree": 1, "disagree": 0}, "mean_difference": -0.15, "mean_absolute_difference_as_percent_of_the_mean_size": 13.3, "mean_absolute_difference_in_changes_between_members_as_percent_of_their_mean_size": 9.9}}}]}